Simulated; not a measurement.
{"title": "Ordered monolayers of R–OH (R = phenyl) on bare wurtzite ZnO(10-10)", "method": "Plane-wave PAW DFT in VASP 6.6.1, at 0 K with no vibrations. rev-vdW-DF2 relaxed the structures, and r²SCAN+rVV10, optB88-vdW and BEEF-vdW are single points on those. The three vdW-DFs use VASP's recommended PAW datasets at 500 eV, and r²SCAN+rVV10 harder ones at 600 eV. The single points have real-space projectors, a dipole correction and on a metal a finer mesh of k-points than the relaxations. Smearing is Gaussian, of 0.15 eV on a metal and otherwise 0.03, and energies are extrapolated to none. At each density, rigid molecules with extended chains were packed from random starts, the learned potential PET-MAD-S with D3 relaxed and varied the best of those, and DFT relaxed the lowest few. The free molecule is the lowest of up to four conformers, with its chain extended. A second search on the potential began from the lowest arrangements of the heads and their protons that it had found with ethyl tails.", "known_errors": "This kind of calculation missed our marks against measured monolayers, each of which was compared at its measured density, or else at the one with the lowest energy per molecule. For 33 layers the change of work function was off by 0.5 to 0.6 eV (69 to 87%, by the functional), mostly too negative, which is about as poor as guessing one value. Only 8 of those were measured from a clean face, and there rev-vdW-DF2 was off by 0.4 eV (56%). The tilts of 22 were off by 23° (109%), mostly too large. The thicknesses of 13 were off by 18%, and the densities of 18 by 19%, both mostly too small. The energies are unchecked. A second, harder search of 55 random layers found a packing over 0.1 eV lower for 3 of them, by up to 0.3 eV (16%). It moved their changes of work function, which depend strongly on the packing, by about 0.14 eV (12%) on average, and by up to 1.6 eV. Finer k-points moved 16 layers' energies by at most 0.02 eV (0.3% on average). The layer is a perfect crystal with at most three molecules in its cell, on a flat face. So small a cell can space the heads unevenly, which overstates a layer's crowding. A real layer has disordered chains, domains and pinholes, and may rebuild the face, as thiolates do on Cu, Ag and Au by binding adatoms. The search started from the stated form of the head, with acidic protons free to move, so another form may be lower. No barrier to forming the layer, or to its falling apart, was calculated. The energies leave out the entropy that a gas loses on binding, and any solvent, so they don't by themselves say which density forms. ", "face": {"name": "bare wurtzite ZnO(10-10)", "made": "The slab was cut from the bulk crystal, with 4 bilayers, of which the lowest 2 are held. Its back is bare and relaxed. It keeps the lattice constants of r²SCAN+rVV10, and was relaxed again in each layer's own cell."}, "molecule": {"formula": "C₆H₆O", "smiles": "Oc1ccccc1", "R": "phenyl"}, "equation": "R–OH → RO* + H*", "notation": "* marks what is on the face, and a negative energy is downhill from the clean face and the gas. The H* is on one of the face's anions. A tilt is from the face's normal, and the thickness runs from the clean face's highest atom to each molecule's highest, both other than H, and is averaged over the cell's molecules. The change of work function is that of the vacuum level over the face, against that under the slab. It leaves out band bending.", "layers": [{"molecules_per_nm²": 3.98, "area_per_molecule_Å²": 25.1, "molecules_in_the_cell": 2, "k_points": "2×3", "energy_of_the_equation_per_molecule_eV": {"rev-vdW-DF2": -1.8, "r²SCAN+rVV10": -2.01, "optB88-vdW": -2.01, "BEEF-vdW": -1.43}, "energy_per_area_in_rev-vdW-DF2_eV_per_nm²": -7.1, "change_of_work_function_eV": {"rev-vdW-DF2": -0.12, "r²SCAN+rVV10": -0.04, "optB88-vdW": -0.12, "BEEF-vdW": 0.01}, "tilt_of_each_tail_degrees": [26, 68], "thickness_Å": 4.4, "each_molecule's_bonds_to_the_face_Å": ["O–Zn 1.95", "O–Zn 1.95, C–Zn 2.23"], "packings_relaxed_with_the_potential": 360, "DFT's_other_packings_above_it_eV_per_molecule": [0.03, 0.06]}, {"molecules_per_nm²": 2.98, "area_per_molecule_Å²": 33.5, "molecules_in_the_cell": 1, "k_points": "3×3", "energy_of_the_equation_per_molecule_eV": {"rev-vdW-DF2": -2.12, "r²SCAN+rVV10": -2.38, "optB88-vdW": -2.34, "BEEF-vdW": -1.74}, "energy_per_area_in_rev-vdW-DF2_eV_per_nm²": -6.3, "change_of_work_function_eV": {"rev-vdW-DF2": -0.64, "r²SCAN+rVV10": -0.58, "optB88-vdW": -0.64, "BEEF-vdW": -0.56}, "tilt_of_each_tail_degrees": [66], "thickness_Å": 3.4, "each_molecule's_bonds_to_the_face_Å": ["O–Zn 2.00, C–Zn 2.24"], "packings_relaxed_with_the_potential": 175, "DFT's_other_packings_above_it_eV_per_molecule": [0.04, 0.18]}, {"molecules_per_nm²": 2.39, "area_per_molecule_Å²": 41.9, "molecules_in_the_cell": 2, "k_points": "1×3", "energy_of_the_equation_per_molecule_eV": {"rev-vdW-DF2": -2.08, "r²SCAN+rVV10": -2.34, "optB88-vdW": -2.29, "BEEF-vdW": -1.73}, "energy_per_area_in_rev-vdW-DF2_eV_per_nm²": -5.0, "change_of_work_function_eV": {"rev-vdW-DF2": -0.58, "r²SCAN+rVV10": -0.53, "optB88-vdW": -0.58, "BEEF-vdW": -0.51}, "tilt_of_each_tail_degrees": [68, 69], "thickness_Å": 3.3, "each_molecule's_bonds_to_the_face_Å": ["O–Zn 1.99, C–Zn 2.23", "O–Zn 2.00, C–Zn 2.23"], "packings_relaxed_with_the_potential": 354, "DFT's_other_packings_above_it_eV_per_molecule": [0.08, 0.08]}], "between_the_densities": {"molecules_per_nm²_with_the_lowest_energy_per_molecule": {"rev-vdW-DF2": 2.98, "r²SCAN+rVV10": 2.98, "optB88-vdW": 2.98, "BEEF-vdW": 2.98}, "one_density_is_within_0.05_eV_of_the_lowest_in_every_method": true, "energy_of_each_added_molecule_eV": {"from 2.39 to 2.98 per nm²": {"rev-vdW-DF2": -2.3, "r²SCAN+rVV10": -2.5, "optB88-vdW": -2.5, "BEEF-vdW": -1.8}, "from 2.98 to 3.98 per nm²": {"rev-vdW-DF2": -0.8, "r²SCAN+rVV10": -0.9, "optB88-vdW": -1.0, "BEEF-vdW": -0.5}}, "note": "An added molecule's energy is a small difference between two layers, which magnifies their errors several times."}, "structure_of_one_layer": {"molecules_per_nm²": 3.98, "cell_Å": [[-6.451, 5.196, 0.0], [-3.226, -5.196, 0.0], [0.0, 0.0, 36.0]], "atoms_Å": ["Zn -8.07 0.16 1.34 held", "O -4.84 1.97 1.00 held", "Zn -3.23 2.58 1.82 held", "O -6.46 -0.66 1.96 held", "Zn -6.45 5.18 3.88 held", "O -6.45 1.94 3.77 held", "Zn -4.84 2.56 4.68 held", "O -8.06 -0.67 4.76 held", "Zn -8.06 -0.01 6.64", "O -4.84 1.95 6.58", "Zn -6.45 2.57 7.56", "O -6.43 4.56 7.61", "Zn -6.45 -0.04 9.45", "O -6.44 1.92 9.42", "Zn -4.89 2.47 10.46", "O -8.05 -0.69 10.49", "Zn -4.84 0.16 1.34 held", "O -4.84 -3.22 1.00 held", "Zn -3.23 -2.62 1.82 held", "O -3.23 -0.66 1.96 held", "Zn -6.45 -0.02 3.88 held", "O -3.22 1.94 3.77 held", "Zn -4.84 -2.64 4.68 held", "O -4.84 -0.67 4.76 held", "Zn -4.84 -0.03 6.64", "O -4.83 -3.26 6.60", "Zn -3.22 2.53 7.56", "O -6.45 -0.67 7.61", "Zn -3.15 -0.04 9.48", "O -3.22 1.97 9.46", "Zn -4.86 -2.72 10.55", "O -4.84 -0.69 10.48", "Zn -1.62 0.16 1.34 held", "O -8.07 1.97 1.00 held", "Zn -6.45 2.58 1.82 held", "O -6.46 4.54 1.96 held", "Zn -3.23 -0.02 3.88 held", "O -3.22 -3.26 3.77 held", "Zn -8.06 2.56 4.68 held", "O -1.61 -0.67 4.76 held", "Zn -1.61 -0.05 6.66", "O -8.08 1.96 6.60", "Zn -3.23 -2.66 7.63", "O -3.25 -0.67 7.60", "Zn -6.53 5.15 9.52", "O -3.25 -3.27 9.54", "Zn -1.60 -2.65 10.53", "O -1.63 -0.75 10.38", "O -1.27 -3.75 12.11", "C -1.05 -3.16 13.31", "C -0.76 -1.78 13.43", "C -0.64 -1.18 14.68", "C -0.76 -1.93 15.85", "C -1.03 -3.30 15.74", "C -1.18 -3.90 14.50", "H -0.69 -1.18 12.52", "H -0.46 -0.10 14.74", "H -0.67 -1.46 16.83", "H -1.14 -3.91 16.65", "H -1.44 -4.96 14.43", "O -4.55 1.49 12.11", "C -3.46 2.03 12.67", "C -2.17 1.46 12.46", "C -1.02 2.06 13.03", "C -1.12 3.24 13.76", "C -2.38 3.81 13.95", "C -3.53 3.22 13.43", "H -2.10 0.46 12.00", "H -0.06 1.56 12.89", "H -0.22 3.70 14.18", "H -2.47 4.73 14.53", "H -4.52 3.64 13.61", "H -4.76 -0.15 11.33", "H -7.97 -0.18 11.35"]}, "run_times": ["rev-vdW-DF2 relaxation of a molecule in VASP, with the learned potential PET-MAD-S choosing the steps (13 atoms): 161 s on 32 vCPUs (AMD EPYC).", "single points of a molecule in VASP, in rev-vdW-DF2, optB88-vdW, BEEF-vdW (13 atoms): 359 s on 32 vCPUs (AMD EPYC).", "single points of a molecule in VASP, in r²SCAN+rVV10 (13 atoms): 249 s on 32 vCPUs (AMD EPYC).", "search over packings with the learned potential PET-MAD-S and D3, 12 runs (66 to 106 atoms): 359 to 821 s each on 32 vCPUs (AMD EPYC, Intel Xeon).", "rev-vdW-DF2 relaxation in VASP, with the learned potential PET-MAD-S choosing the steps, 8 runs (74 to 106 atoms): 434 to 1,516 s each on 32 vCPUs (AMD EPYC, Intel Xeon).", "rev-vdW-DF2 relaxation in VASP, with the learned potential PET-MAD-S choosing the steps, 9 runs (32 to 48 atoms): 331 to 1,682 s each on 16 vCPUs (AMD EPYC, Intel Xeon).", "single points in VASP, in rev-vdW-DF2, optB88-vdW, BEEF-vdW, 3 runs (74 to 106 atoms): 785 to 2,140 s each on 32 vCPUs (AMD EPYC).", "single points in VASP, in r²SCAN+rVV10, 6 runs (32 to 106 atoms): 496 to 1,844 s each on 32 vCPUs (AMD EPYC).", "single points in VASP, in rev-vdW-DF2, with spin, 2 runs (74 to 106 atoms): 580 to 922 s each on 32 vCPUs (AMD EPYC).", "single points in VASP, in rev-vdW-DF2, optB88-vdW, BEEF-vdW, 3 runs (32 to 48 atoms): 689 to 1,126 s each on 16 vCPUs (AMD EPYC, Intel Xeon).", "search over packings with the learned potential PET-MAD-S and D3, 6 runs (41 to 45 atoms): 109 to 308 s each on 16 vCPUs (AMD EPYC, Intel Xeon).", "single points in VASP, in rev-vdW-DF2, with spin (45 atoms): 403 s on 16 vCPUs (AMD EPYC)."]}